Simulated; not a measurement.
{"series": "The ideal strength of hcp crystals in uniaxial strain normal to (0 0 0 1)", "what_changes": "the crystal", "about": "These values are gathered from the members' own records, and the series may have further members that aren't given here. A pair of members is compared in the methods that have both. The methods disagree on it if two put it in opposite orders, each by more than any stated margin, and it's otherwise too close to tell if one is within that margin. Signs are counted likewise. A percentage is null where the mean size is within the margin. Agreement between methods doesn't show that they're right.", "quantities": [{"quantity": "the peak stress, in GPa", "methods_and_checks": ["The ideal strength is the first peak of the true stress against the engineering strain, along a path that keeps the cell's periodicity and the symmetry that the load leaves. It is an upper bound for a crystal with no defects, and real ones usually fail far below it. Each functional followed its own path in VASP 6.6.1 (a patched build). Values of this sort haven't been checked against measurements."], "members": [{"member": "hcp Co", "note": "In PBEsol the path becomes unstable at about 10.7% strain and 32.0 GPa, which is 77% of its highest stress, by a soft phonon at q = (0.667, -0.333, 0.5). Beyond that the crystal would leave this path. It may fail there, or turn into a less symmetric form that carries more, which wasn't followed. r²SCAN wrongly puts hcp Co 33 meV an atom above fcc, and in it the basal planes gain about 4 meV an atom by pairing up, even with no load. Where the load's symmetry allows, its path falls into that form, so an early peak of its own is probably the functional's fault.", "PBEsol": 41.6, "r2SCAN": 37.1, "RPBE": 32.6}, {"member": "hcp Ru", "note": "In r²SCAN the path becomes unstable at about 7.2% strain and 36.9 GPa, which is 64% of its highest stress, by a soft phonon at q = (0, 0.333, 0). Beyond that the crystal would leave this path. It may fail there, or turn into a less symmetric form that carries more, which wasn't followed.", "r2SCAN": 57.4, "PBEsol": 59.2, "RPBE": 50.1}], "agreement": {"margin": 0.2, "all methods": {"on_each_member's_sign": {"agree": 2, "disagree": 0}, "on_each_pair's_order": {"agree": 1, "disagree": 0}}, "r2SCAN against PBEsol": {"on_each_member's_sign": {"agree": 2, "disagree": 0}, "on_each_pair's_order": {"agree": 1, "disagree": 0}, "mean_difference": -3.15, "mean_absolute_difference_as_percent_of_the_mean_size": 6.3, "mean_absolute_difference_in_changes_between_members_as_percent_of_their_mean_size": 15.3}, "RPBE against PBEsol": {"on_each_member's_sign": {"agree": 2, "disagree": 0}, "on_each_pair's_order": {"agree": 1, "disagree": 0}, "mean_difference": -9.05, "mean_absolute_difference_as_percent_of_the_mean_size": 18.0, "mean_absolute_difference_in_changes_between_members_as_percent_of_their_mean_size": 0.6}}}, {"quantity": "the strain at the peak, in per cent", "methods_and_checks": ["The ideal strength is the first peak of the true stress against the engineering strain, along a path that keeps the cell's periodicity and the symmetry that the load leaves. It is an upper bound for a crystal with no defects, and real ones usually fail far below it. Each functional followed its own path in VASP 6.6.1 (a patched build). Values of this sort haven't been checked against measurements."], "members": [{"member": "hcp Co", "note": "In PBEsol the path becomes unstable at about 10.7% strain and 32.0 GPa, which is 77% of its highest stress, by a soft phonon at q = (0.667, -0.333, 0.5). Beyond that the crystal would leave this path. It may fail there, or turn into a less symmetric form that carries more, which wasn't followed. r²SCAN wrongly puts hcp Co 33 meV an atom above fcc, and in it the basal planes gain about 4 meV an atom by pairing up, even with no load. Where the load's symmetry allows, its path falls into that form, so an early peak of its own is probably the functional's fault.", "PBEsol": 24.0, "r2SCAN": 30.0, "RPBE": 24.0}, {"member": "hcp Ru", "note": "In r²SCAN the path becomes unstable at about 7.2% strain and 36.9 GPa, which is 64% of its highest stress, by a soft phonon at q = (0, 0.333, 0). Beyond that the crystal would leave this path. It may fail there, or turn into a less symmetric form that carries more, which wasn't followed.", "r2SCAN": 18.0, "PBEsol": 18.0, "RPBE": 18.0}], "agreement": {"margin": 2.0, "all methods": {"on_each_member's_sign": {"agree": 2, "disagree": 0}, "on_each_pair's_order": {"agree": 1, "disagree": 0}}, "r2SCAN against PBEsol": {"on_each_member's_sign": {"agree": 2, "disagree": 0}, "on_each_pair's_order": {"agree": 1, "disagree": 0}, "mean_difference": 3.0, "mean_absolute_difference_as_percent_of_the_mean_size": 14.3, "mean_absolute_difference_in_changes_between_members_as_percent_of_their_mean_size": 100.0}, "RPBE against PBEsol": {"on_each_member's_sign": {"agree": 2, "disagree": 0}, "on_each_pair's_order": {"agree": 1, "disagree": 0}, "mean_difference": 0.0, "mean_absolute_difference_as_percent_of_the_mean_size": 0.0, "mean_absolute_difference_in_changes_between_members_as_percent_of_their_mean_size": 0.0}}}]}